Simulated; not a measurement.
{"property": "binding of a point defect to a dislocation", "host": "Au", "host_structure": "fcc", "dislocation": "1/2⟨110⟩ 60° dislocation", "burgers_vector": "1/2⟨110⟩, 2.89 Å long", "line": "⟨110⟩", "glide_plane": "{111}", "defect": "interstitial B", "series": ["Interstitials at the 1/2⟨110⟩ 60° dislocation in Au, by defect", "Interstitial B at the dislocations of Au, by dislocation", "Interstitial B at the 1/2⟨110⟩ 60° dislocation in fcc elements, by host"], "definition": "The defect's energy in the perfect crystal less that at its best place found at the core, each over the same cell without it, so that a positive value means attraction. The defect is defined by the atoms added and removed, and may take any shape.", "cell": "A periodic cell of 630 atoms, 8.7 Å long along the line, has two straight dislocations of opposite sign. Each lies 22 Å from the nearest other, and the cell was strained to cancel its mean normal stresses across the line, which leaves shear stresses of up to 0.6 GPa. Like dislocations repeat every 44 Å on a glide plane, which makes a split or spread core narrower than a lone one. One dislocation takes the defect.", "method": "Plane-wave PAW DFT in our DFT code, at 0 K, with no vibrations or spin–orbit coupling. Every run has a cutoff of 330 eV (the middle of its fade, and below the program's default for many elements), with our DFT code's larger frozen core for Au, and Gaussian smearing of 0.25 eV. PBEsol relaxed the structures, at its own lattice. The values in r²SCAN and RPBE are single points on those, scaled to each one's own volume. Each supercell's energy follows our DFT code's search for lower electronic states, magnetic ones included. The reference is a perfect supercell of 243 atoms with the same length along the line. Forces are under 0.02 eV/Å, with the atoms over 12 Å across the line from the defect held, on a 1×1×2 k-mesh that is shifted by a quarter step. Half-shifted meshes of 2×2×7 and 3×3×7 in the two cells, run from the same moments with no new search, change PBEsol's binding by -0.08 eV, which is added to each method's value. They also decide between places within 0.08 eV.", "search": "At the core the learned potential PET-MAD made 72 relaxations, from unlike hollows and other places and from random leaps. DFT relaxed 4 structures: the lowest of those. The perfect crystal was searched likewise, with 1 in DFT.", "known_errors": "This kind of calculation narrowly missed its check against measurements. r²SCAN gave 9 of 13 bindings within a factor of 1.5 (median error 18%), while H in Al, N in Fe, O in Ta and Ag in Al were 36 to 70% too weak. Differences between like cases had 13 of 16 signs right, but a median error of 53%, where 50% was allowed. That covers only the hosts Al, Fe, Ni, Cu, Ag, Ta and W. In a test with embedded-atom potentials, this cell bound a vacancy 15% more strongly in Al and 26% more strongly in Cu than a cell over twice as wide. In 5 DFT repeats, a line at least half as long again changed the binding by 0.015 eV (3%) on average. In 11 random cases, a search twice as wide and from another seed changed none by over 0.03 eV (3%). On nine bindings in Al, Cu, Mo and W, eight of them in smaller cells, r²SCAN in VASP differed by 0.012 eV (2%) on average, and by at most 0.035 eV (9%). On 27 in Al, Nb and Ta it differed by 0.029 eV (4%) on average, and most for Fe, whose moments differed too: by 0.12 eV (14%) in Ta, and by 0.23 eV in Nb, where our DFT code found no binding. In 58 tests of r²SCAN, PBEsol and RPBE on small cells, these settings gave forces within 0.5% of those at 600 eV with the default cores.", "doubts": ["Some of these results are doubtful; see the notes after them."], "binding_energy_eV": {"PBEsol": 0.48, "r²SCAN": 0.43, "RPBE": 0.31}, "agreement": "All find attraction. They span 0.17 eV, or 42% of their mean size.", "by_place": {"about": "PBEsol's binding at each unlike place that it relaxed, on the relaxations' mesh, plus the finer meshes' change of the best place's binding. So the other rows can be 0.1 eV off.", "columns": ["x from the core's middle (Å)", "y", "the clean site's volume (% over the crystal's)", "nearest atoms", "binding (eV)"], "rows": [[3.0, 1.1, 1.4, "6 Au at 2.13–2.24 Å", 0.48], [0.4, 1.1, 1.3, "6 Au at 2.13–2.22 Å", 0.46], [-2.4, 3.1, 3.0, "6 Au at 2.15–2.25 Å", 0.45]]}, "structures_in_PBEsol": {"about": "Of the main states. Atoms are given in Å from the guest, with z along the line, and at the core y normal to {111}. The crystal's nearest neighbours are 2.89 Å apart. An interstitial's clean site is the six nearest atoms of the clean cell. A Löwdin charge depends on its basis, and suits only a comparison of the two places.", "clean_core": {"atoms_unlike_the_crystal's_by_common_neighbour_analysis_in_2.89_ang_of_line": {"hcp": 7, "other": 5}}, "at_the_core": {"ang_from_the_core's_middle": 3.2, "side": "on the glide plane", "clean_site's_Voronoi_volume_percent_over_the_crystal's": 1.4, "nearest_atoms": "6 Au at 2.13–2.24 Å", "host_atoms_that_moved_over_0.3_bonds": 0, "Lowdin_charge_e": -1.17, "moment_added_to_the_cell_muB": 0.0, "atoms": ["B 0.00 0.00 0.00", "Au -1.10 1.10 -1.46", "Au 1.81 1.09 0.45", "Au 0.73 -1.44 1.44", "Au -1.09 1.08 1.57", "Au 0.72 -1.38 -1.56", "Au -1.75 -1.40 0.02", "Au 1.71 1.09 -2.48", "Au 3.13 -1.35 -0.23", "Au 0.69 3.32 -1.02", "Au -1.73 -1.36 -2.89", "Au -1.73 -1.36 2.91", "Au -3.72 1.01 0.09", "Au 0.69 3.32 1.86", "Au -1.98 3.33 0.17", "Au 1.73 1.08 3.33", "Au 1.55 -3.79 -0.16", "Au -0.89 -3.83 1.36", "Au -0.89 -3.81 -1.53"]}, "in_the_perfect_crystal": {"nearest_atoms": "6 Au at 2.15–2.16 Å", "host_atoms_that_moved_over_0.3_bonds": 0, "Lowdin_charge_e": -1.17, "moment_added_to_the_cell_muB": 0.0, "atoms": ["B 0.00 0.00 0.00", "Au -0.88 -1.26 -1.50", "Au 0.88 1.26 1.50", "Au -0.88 -1.25 1.51", "Au 0.88 1.25 -1.51", "Au -1.76 1.25 0.01", "Au 1.76 -1.24 -0.01", "Au -1.68 1.19 -2.89", "Au 1.68 -1.19 2.89", "Au 1.68 -1.19 -2.90", "Au -1.68 1.19 2.90", "Au 3.36 1.19 0.00", "Au -3.36 -1.19 0.00", "Au 0.00 -3.57 0.00", "Au -0.01 3.58 0.00"]}}, "notes_on_the_results": {"doubts": ["The other methods borrow the main one's correction for the k-mesh. For this guest their difference from it changes between perfect supercells, so their bindings may be a tenth or more off."]}, "run_times": ["PBEsol relaxation of the host alone in the dipole's cell, with a search for lower electronic states, in our DFT code (630 atoms): 240 s on one H200.", "a search of a defect's sites and shapes, with the learned potential PET-MAD, 2 runs (243 to 630 atoms): 406 to 531 s each on 16 vCPUs (AMD EPYC).", "PBEsol relaxation of the defect in the dipole's cell, with a search for lower electronic states, in our DFT code, 4 runs (631 atoms): 162 to 181 s each on one H100.", "PBEsol single point of the host alone in the dipole's cell, on a finer mesh, in our DFT code (630 atoms): 78 s on one H200.", "PBEsol single point of the defect in the dipole's cell, on a finer mesh, in our DFT code, 3 runs (631 atoms): 156 to 188 s each on one H100.", "r²SCAN single point of the defect in the dipole's cell, with a search for lower electronic states, in our DFT code (631 atoms): 217 s on one H100.", "r²SCAN single point of the host alone in the dipole's cell, with a search for lower electronic states, in our DFT code (630 atoms): 214 s on one H100.", "RPBE single point of the defect in the dipole's cell, with a search for lower electronic states, in our DFT code (631 atoms): 136 s on one H100.", "RPBE single point of the host alone in the dipole's cell, with a search for lower electronic states, in our DFT code (630 atoms): 135 s on one H100.", "PBEsol relaxation of the host alone in the perfect supercell, with a search for lower electronic states, in our DFT code (243 atoms): 644 s on 16 vCPUs (AMD EPYC).", "PBEsol relaxation of the defect in the perfect supercell, with a search for lower electronic states, in our DFT code (244 atoms): 26 s on one H100.", "PBEsol single point of the host alone in the perfect supercell, on a finer mesh, in our DFT code (243 atoms): 26 s on one H100.", "PBEsol single point of the defect in the perfect supercell, on a finer mesh, in our DFT code (244 atoms): 26 s on one H100.", "r²SCAN single point of the defect in the perfect supercell, with a search for lower electronic states, in our DFT code (244 atoms): 33 s on one H100.", "r²SCAN single point of the host alone in the perfect supercell, with a search for lower electronic states, in our DFT code (243 atoms): 846 s on 16 vCPUs (AMD EPYC).", "RPBE single point of the defect in the perfect supercell, with a search for lower electronic states, in our DFT code (244 atoms): 21 s on one H100.", "RPBE single point of the host alone in the perfect supercell, with a search for lower electronic states, in our DFT code (243 atoms): 603 s on 16 vCPUs (AMD EPYC)."]}